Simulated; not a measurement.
{"formula": "Mn4AuS8", "space_group": "F-43m", "property": "Bader charges", "method": {"name": "r²SCAN, with Bader's analysis of the density", "program": "our DFT code", "known_error": "In our tests on over 100 crystals, our DFT code's and VASP's mean charges of an element differed by 0.01 e in the median, and by about 0.3 e at most, in perchlorates, where our DFT code's match a calculation with all the electrons."}, "notes": ["A Bader charge is not an oxidation state: in a salt it's usually smaller, and in an alloy it also counts how the atoms share the space.", "Our own script averages the atoms' charges, and gives any maximum of the density on a bond between two like atoms of a non-metal or metalloid to those atoms.", "Electrons between the atoms, as in an electride, count as an atom's unless the density has a maximum there.", "The values leave out spin–orbit coupling.", "The remaining notes are on the crystal's structure and ground state.", "Without a U, r²SCAN can turn an insulating sulfide or selenide with moments into a metal, as r²SCAN did GaV₄S₈ in our tests, though most such metals had no gap in HSE06 either.", "r²SCAN can give a metal moments that are too large, or that the real one lacks, and can choose the wrong order."], "structure": {"cell": {"a": 9.948}, "sites": [["Au", "4a", 0, 0, 0], ["Mn", "16e", 0.3794, 0.3794, 0.3794], ["S", "16e", 0.1387, 0.1387, 0.1387], ["S", "16e", 0.6169, 0.6169, 0.6169]], "relaxed_in": "r²SCAN", "starting_structure": "a guess, made by putting other elements into a known structure and scaling its cell"}, "values": {"mean_charges_e": {"Mn": 1.34, "Au": 0.28, "S": -0.71}, "mean_basin_volumes_Å3": {"Au": 23.3, "Mn": 9.5, "S": 23.1}}, "ground_state": {"method": "r²SCAN", "program": "our DFT code", "energy_above_hull_meV_per_atom": 43, "magnetic_order": "ferromagnetic"}, "run_times": {"this_property": ["Our DFT code, r²SCAN single point with Bader charges (13 atoms, 8×8×8 k-mesh, spin-polarised): 24 s on 16 vCPUs (AMD EPYC)."]}}